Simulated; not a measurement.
{"formula": "Rh2RuO6", "space_group": "P4_2/mnm", "property": "band gap", "method": {"name": "HSE06, without phonons or spin–orbit coupling", "program": "dft", "known_error": "In our tests HSE06 and r²SCAN disagreed on which magnets are half-metals, as on Co₂MnSi and Co₂FeSi, and we have no test of one spin's gap against measurement."}, "notes": ["HSE06 exaggerates a metal's splitting of the spins, and can make a half-metal of one that really has no such gap, or no moments.", "The calculation keeps the crystal's symmetry, so it could miss a gap that needs orbitals or charges to order, or atoms to pair.", "Spin–orbit coupling, which is left out, can open a gap in a partly filled 4d or 5d shell.", "An atomic sphere holds only a third to three quarters of a 4d or 5d ion's spin.", "The remaining notes are on the crystal's structure and ground state.", "Without a U, r²SCAN can turn an insulating oxide or halide with moments into a metal.", "r²SCAN can give a metal moments that are too large, or that the real one lacks, and can choose the wrong order."], "caution": "The crystal's structure or ground state is in some doubt; see the notes after the results.", "values": {"band_gap_eV": 0.0, "gap_of_one_spin_eV": 1.61, "sizes_of_the_largest_moments_within_atomic_spheres_μB": {"Ru": 0.92, "Rh": 0.41}}, "structure": {"cell": {"a": 4.487, "c": 9.278}, "sites": [["Rh", "4e", 0, 0, 0.333], ["Ru", "2a", 0, 0, 0], ["O", "4f", 0.3015, 0.3015, 0], ["O", "8j", 0.3088, 0.3088, 0.3352]], "relaxed_in": "r²SCAN", "starting_structure": "a guess, made by putting other elements into another crystal's structure, and relaxing or resizing it with learned potentials"}, "ground_state": {"method": "r²SCAN", "program": "dft", "energy_above_hull_meV_per_atom": 0, "band_gap_eV": 0.0, "magnetic_order": "ferrimagnetic", "kind_of_order_is_decided_in_this_method": false}, "notes_on_the_results": {"notes": ["It is a half-metal in HSE06: the majority spin has a gap of 1.61 eV, with the Fermi level about 0.5 eV above the gap's lower edge.", "In r²SCAN it isn't a half-metal.", "The remaining notes are on the crystal's structure and ground state.", "The magnetic order is undecided, since the lowest states are too close to rank with confidence."]}, "run_times": {"this_property": ["HSE06 single point with band energies, 2 runs (18 atoms, 72 k-points, bands at 10 k-points, spin-polarised): 87 to 98 s each on 16 vCPUs (AMD EPYC).", "PBEsol+U single point, 6 runs (18 atoms, 16 k-points, spin-polarised): 7 to 10 s each on 4 vCPUs (AMD EPYC), summing to 54 s.", "PBEsol+U search for the lowest filling of the orbitals (18 atoms, 16 k-points, spin-polarised, light settings): 37 s on 4 vCPUs (AMD EPYC).", "Together these used 55 vCPU-minutes."]}}